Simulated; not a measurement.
{"formula": "Y4MnSe7", "space_group": "Cm", "property": "altermagnetism and spin splitting", "method": {"name": "r²SCAN+rVV10", "program": "dft", "known_error": "Its classing of a given order agreed with a second analysis for all 137 antiferromagnets in our tests, so it is as sure as the calculated order and structure."}, "notes": ["These values belong to the calculated collinear order, which may well not be the real one, and another order would have others.", "The remaining notes are on the crystal's structure and ground state.", "Without a U, the gap in r²SCAN+rVV10 of a compound with moments on an open d shell can be several times too narrow.", "r²SCAN+rVV10 can choose the wrong magnetic order, or give one to a crystal that really has none."], "structure": {"cell": {"a": 13.043, "b": 3.947, "c": 11.974, "beta": 105.32}, "sites": [["Y", "2a", 0, 0, 0], ["Y", "2a", 0.121, 0, 0.4387], ["Y", "2a", 0.307, 0, 0.2], ["Y", "2a", 0.6928, 0, 0.794], ["Mn", "2a", 0.8901, 0, 0.5827], ["Se", "2a", 0.0354, 0, 0.7819], ["Se", "2a", 0.2757, 0, 0.6528], ["Se", "2a", 0.3383, 0, 0.9529], ["Se", "2a", 0.5096, 0, 0.5215], ["Se", "2a", 0.6612, 0, 0.0563], ["Se", "2a", 0.7516, 0, 0.3659], ["Se", "2a", 0.967, 0, 0.2224]], "relaxed_in": "r²SCAN+rVV10", "starting_structure": "a guess, made by putting other elements into another crystal's structure, and relaxing or resizing it with learned potentials"}, "values": {"is_altermagnet": false, "largest_spin_moment_within_a_sphere_μB": 4.39}, "ground_state": {"method": "r²SCAN+rVV10", "program": "dft", "energy_above_hull_meV_per_atom": 22, "magnetic_order": "antiferromagnetic"}, "notes_on_the_results": {"notes": ["In the calculated order, spins are opposed in all of the Mn–Mn pairs at 3.95 Å. The real crystal's pattern can be another.", "It isn't an altermagnet, since a translation takes one spin's atoms to the other's, which makes the two spins' bands the same at every k-point. None of the orders that were searched is one."]}}